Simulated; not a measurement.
{"reaction": "Co(Me-amd)2 + SiH3N(CH3)2 → Co(N(CH3)2)(Me-amd) + SiH3N(C(CH3)(NCH3))(CH3)", "what": "Exchange of ligands in the gas: Me-amd on Co changes places with N(CH3)2 on the Si of SiH3N(CH3)2.", "abbreviations": {"Me-amd": "N,N'-dimethylacetamidinate, C4H9N2"}, "about": "One reaction of two uncharged molecules in the gas. The first is a precursor for atomic layer or chemical vapour deposition, a fragment of one or the product of its earlier exchanges, and the other a co-reactant, etchant, by-product or radical that it may meet. Such reactions run where doses overlap, and are only analogues of those on a surface. The reaction was listed by rule, so the same pair may react faster in another way, and its molecules may never have been made. Each is taken as a monomer, though some, such as BH3 and many of Al's, dimerise. Formulas show which atoms are joined, and no multiple bonds.", "method": {"program": "PySCF 2.15.1, in Gaussian basis sets with density fitting. Elements beyond Kr have scalar-relativistic core potentials, and lighter ones no relativity.", "search": "The learned potential OrbMol-v2 searched each molecule's shapes, conformers and spins. It sought the path from random guesses with the bonds half made, and by drawing the free molecules together, and followed each saddle down on both sides. Isomers of one complex are taken to interconvert freely.", "structures": "The lowest few forms of each molecule and the lowest path's saddles were relaxed in ωB97X-D3(BJ), in def2-TZVP with def2-SVP on C and H. So were that path's intermediates, and the reactants' complex and the deepest one where the potential binds them by over 34 kJ/mol, in one whole spin. That functional also gave the harmonic vibrations (by finite differences), the dipoles, the Mayer bond orders and the Hirshfeld charges, whose free atoms are spherical, spin-restricted Hartree–Fock ones.", "energies": "Single points on those structures in def2-TZVPD, with no counterpoise correction. ωB97M-V is the main method, and each molecule has the spin that is lowest in it. Open shells are unrestricted, and so is a singlet saddle, pair's complex or molecule with a partly filled d shell, where ωB97X-D3(BJ) finds that lower. Those states were tested for stability only in that functional, from which the others start. The d⁰ molecules of Cr, Ru and Os were tested too, unless a doubt says otherwise, but are taken as open shells only where all four functionals prefer that by 8 kJ/mol or more, since exact exchange favours it. Other singlet molecules are restricted and untested. r²SCAN has no exact exchange, and usually puts barriers too low. Spin–orbit coupling is left out, but for the levels of free O, OH and halogen atoms, which are from separate first-order PBE0 runs in our DFT code.", "thermal_terms": "Ideal gases at 1 bar, of rigid rotors with unscaled harmonic vibrations, each in one conformer. The entropy of modes under about 100 cm⁻¹ is damped by Grimme's formula. All the methods share these terms.", "rates": "Transition-state theory from the free reactants over each saddle, with Eckart's tunnelling. That is in series with their meeting, as hard spheres 5 Å across, and with the products' parting, by detailed balance with such a meeting (or for a single product, with its falling apart at kT/h). They're forward rates, in the limit of high pressure, with any complex in a steady state. An error of 10 kJ/mol changes one eightfold at 300 °C. The shared entropies' error can be tenfold too, and isn't in the spread."}, "known_errors": ["Against measurements on small molecules, ωB97M-V missed three of our five marks. Its reaction enthalpies are off by 7 kJ/mol on average (8%) in 27 cases with no transition metal, which passed, and by 20 (24%) in 14 with one, which missed. Its 16 rates of abstraction are off threefold on average, which passed. Its 12 other rates are off twentyfold, and their changes between like cases by 106%, which missed. The worst are its only two of transition metals: Ti(NMe2)4 with NH3 is ten million times too slow, for no known reason, and Fe(CO)4 with H2, which changes spin, 20,000 times too fast. Its 20 activation energies are off by 7 kJ/mol (42%), which missed. In that order CCSD(T), which lacks that Ti case, is off by 6%, 16%, elevenfold, eightfold and 21%. Four more cases have no calculated rate. Nearly all the rates are of silanes and germanes, and none is of Mo, W, Ru, Rh or Ir, nor of an exchange between centres, a silylation, an addition to an oxo or a transfer of O.", "In 47 random cases with a rate, most of them small, a separate search from other random starts gave one over ten times higher in 1 (2%), by 300,000 times, and over ten times lower in 2.", "DFT refines only the potential's lowest saddle for a stage, unless that fails. "], "molecules": {"Co(Me-amd)2": {"spin": "quartet", "other_spins_over_it_kJ_mol": {"doublet": {"ωB97M-V": 30.2, "PW6B95-D3(BJ)": 22.3, "PBE0-D3(BJ)": 30.6, "r²SCAN-D4": 2.8}}, "reacting_bonds": ["Co–N 2.03 Å, order 0.54; summed over that group's 2 donor atoms, 1.08"], "charges_e": ["Co +0.37"], "dipole_D": 0.03, "symmetry_number": 4}, "SiH3N(CH3)2": {"spin": "singlet", "reacting_bonds": ["Si–N 1.72 Å, order 1.11"], "charges_e": ["Si +0.34"], "dipole_D": 1.06, "symmetry_number": 1}, "Co(N(CH3)2)(Me-amd)": {"spin": "quartet", "reacting_bonds": ["Co–N 1.82 Å, order 0.98"], "charges_e": ["Co +0.37"], "dipole_D": 2.52, "symmetry_number": 1}, "SiH3N(C(CH3)(NCH3))(CH3)": {"spin": "singlet", "reacting_bonds": ["Si–N 1.76 Å, order 0.94; summed over that group's 2 donor atoms, 1.14"], "charges_e": ["Si +0.32"], "dipole_D": 3.19, "symmetry_number": 1}}, "reaction_enthalpy_at_298_K_kJ_mol": {"ωB97M-V": 86.8, "PW6B95-D3(BJ)": 82.1, "PBE0-D3(BJ)": 80.4, "r²SCAN-D4": 68.8, "range": "18.0 kJ/mol, 23% of their mean size", "signs": "agree"}, "of_which_zero_point_kJ_mol": 2.2, "reaction_entropy_at_298_K_J_mol_K": 7.0, "ωB97M-V_reaction_free_energy_at_1_bar_kJ_mol": {"100 °C": 84.1, "200 °C": 83.3, "300 °C": 82.5, "400 °C": 81.7}, "paths": [{"whole_spin": "quartet", "tries": 264, "path": "The lowest that one search found. A lower one may exist.", "another_search": "Those tries were in two searches, and the other's path is 0.6 powers of ten slower at 300 °C in ωB97M-V.", "stages": [{"saddle_between": "the reactants' complex and an intermediate with both the old and the new bonds, by descents on the potential, whose saddle is like this one", "imaginary_mode_cm-1": "72i", "enthalpy_over_the_free_reactants_at_298_K_kJ_mol": {"ωB97M-V": 8.5, "PW6B95-D3(BJ)": -2.3, "PBE0-D3(BJ)": -3.2, "r²SCAN-D4": -12.7, "range": "21.2 kJ/mol, of values near zero", "signs": "differ"}, "of_which_zero_point_kJ_mol": 9.5, "entropy_at_298_K_J_mol_K": -216.5, "parting": ["Co–N 2.08 Å, order 0.46", "Si–N 1.79 Å, order 0.97"], "forming": ["Co–N 2.57 Å, order 0.10", "Si–N 1.84 Å, order 0.80"], "other_bonds_between_the_two": ["Co–Si 2.30 Å, order 0.41", "Co–H 1.79 Å, order 0.34", "Co–H 2.08 Å, order 0.17"], "charge_on_the_first_reactants_atoms_e": 0.11, "spin_on_them": 2.81, "structure_Å": "Co 0.00 0.00 0.00; C 1.80 2.43 1.40; H 2.81 2.77 1.08; H 1.08 3.17 1.02; H 1.78 2.48 2.51; N 1.46 1.13 0.89; C 2.18 0.04 1.15; C 3.46 0.10 1.95; H 3.24 0.45 2.97; H 3.95 -0.88 2.01; H 4.15 0.82 1.50; N 1.65 -1.06 0.64; C 2.23 -2.37 0.81; H 2.29 -2.69 1.87; H 3.25 -2.46 0.38; H 1.60 -3.11 0.29; C -3.52 -0.10 -3.06; H -4.37 -0.16 -2.36; H -3.60 -0.96 -3.74; H -3.65 0.82 -3.65; N -2.29 -0.10 -2.29; C -1.08 0.04 -2.86; C -0.92 0.01 -4.36; H -0.15 -0.72 -4.64; H -0.59 1.00 -4.72; H -1.85 -0.25 -4.88; N -0.05 0.20 -2.07; C 1.29 0.31 -2.64; H 2.00 0.54 -1.83; H 1.62 -0.64 -3.11; H 1.36 1.11 -3.39; C -2.25 2.56 -1.19; H -3.31 2.83 -1.32; H -1.71 3.47 -0.88; H -1.84 2.26 -2.16; N -2.06 1.52 -0.19; C -2.30 2.06 1.14; H -1.60 2.88 1.37; H -3.33 2.46 1.24; H -2.17 1.28 1.91; Si -2.24 -0.24 -0.46; H -1.45 -0.31 1.01; H -3.57 -0.80 -0.09; H -1.30 -1.47 -0.69"}, {"no_barrier": "On the potential the free products can fall together into an intermediate with both the old and the new bonds with no barrier. ωB97X-D3(BJ) single points at 23 places on that approach, from -21 to -144 kJ/mol over those molecules in their lowest spins, show none over 4 kJ/mol, though one between two of them wouldn't show, and that functional and basis tend to bind more than ωB97M-V does."}], "lowest_complexes_found": [{"what": "an intermediate with both the old and the new bonds", "enthalpy_over_the_free_reactants_at_298_K_kJ_mol": {"ωB97M-V": -48.3, "PW6B95-D3(BJ)": -51.9, "PBE0-D3(BJ)": -57.7, "r²SCAN-D4": -63.8, "range": "15.5 kJ/mol, 28% of their mean size", "signs": "agree"}, "entropy_at_298_K_J_mol_K": -208.1, "parting": ["Co–N 2.02 Å, order 0.53", "Si–N 1.86 Å, order 0.76"], "forming": ["Co–N 2.11 Å, order 0.39", "Si–N 1.89 Å, order 0.69; summed over that group's 2 donor atoms, 0.72"], "other_bonds_between_the_two": ["Co–Si 2.49 Å, order 0.26", "Co–H 1.87 Å, order 0.27"], "charge_on_the_first_reactants_atoms_e": 0.1, "spin_on_them": 2.85}, {"what": "the reactants' complex", "enthalpy_over_the_free_reactants_at_298_K_kJ_mol": {"ωB97M-V": -57.1, "PW6B95-D3(BJ)": -52.7, "PBE0-D3(BJ)": -52.3, "r²SCAN-D4": -52.9, "range": "4.8 kJ/mol, 9% of their mean size", "signs": "agree"}, "entropy_at_298_K_J_mol_K": -188.2, "parting": ["Co–N 2.09 Å, order 0.44; summed over that group's 2 donor atoms, 0.82", "Si–N 1.76 Å, order 0.94"], "forming": ["Co–N 2.17 Å, order 0.30", "Si–N 2.98 Å, order 0.06"], "charge_on_the_first_reactants_atoms_e": -0.13, "spin_on_them": 2.95}]}], "rates": {"°C": [100, 200, 300, 400], "log10_rate_constant_cm3_per_molecule_and_s": {"ωB97M-V": [-21.4, -19.0, -18.3, -18.1], "PW6B95-D3(BJ)": [-20.7, -18.3, -17.4, -17.2], "PBE0-D3(BJ)": [-20.5, -18.1, -17.3, -17.2], "r²SCAN-D4": [-18.8, -16.9, -16.4, -16.4], "range": [2.6, 2.1, 1.9, 1.7]}, "ωB97M-V_log10_chance_per_collision": [-11.8, -9.5, -8.9, -8.7], "ωB97M-V_limited_at_300_°C_by": "a saddle", "ωB97M-V_tunnelling_factor_at_the_highest_saddle": [1.0, 1.0, 1.0, 1.0]}, "doubts": ["Some of these results are doubtful; see the notes after them."], "notes_on_the_results": {"doubts": ["Only one of the two searches found the lowest saddle, and it found no other near it. So this pair's saddles are easily missed, and a far lower one may exist."]}, "run_times": ["search over shapes, conformers and spins, with the learned potential OrbMol-v2, 2 runs (25 to 31 atoms): 199 to 229 s each on 16 vCPUs (AMD EPYC).", "ωB97X-D3(BJ) relaxations and vibrations, and single points in four functionals, in PySCF (31 atoms): 16,410 s on 16 vCPUs (AMD EPYC).", "search over shapes, conformers and spins, with the learned potential OrbMol-v2, 2 runs (13 to 19 atoms): 20 to 140 s each on 4 vCPUs (AMD EPYC).", "ωB97X-D3(BJ) relaxations and vibrations, and single points in four functionals, in PySCF (13 atoms): 245 s on 4 vCPUs (AMD EPYC).", "ωB97X-D3(BJ) relaxations and vibrations, and single points in four functionals, in PySCF, 2 runs (19 to 25 atoms): 588 to 17,839 s each on 8 vCPUs (AMD EPYC).", "search for a reaction's path, with the learned potential OrbMol-v2 (44 atoms): 3,383 s on 16 vCPUs (AMD EPYC).", "ωB97X-D3(BJ) saddle search and vibrations, and single points in four functionals, in PySCF, 2 runs (44 atoms): 28,299 to 31,206 s each on 32 vCPUs (AMD EPYC).", "ωB97X-D3(BJ) single points along a path, in PySCF, 2 runs (44 atoms): 19,902 to 20,316 s each on 32 vCPUs (AMD EPYC, Intel Xeon).", "ωB97X-D3(BJ) relaxation of a complex, its vibrations, and single points in four functionals, in PySCF, 4 runs (44 atoms): 19,893 to 32,069 s each on 32 vCPUs (AMD EPYC, Intel Xeon).", "search for a reaction's path, with the learned potential OrbMol-v2 (44 atoms): 3,239 s on 32 vCPUs (Intel Xeon)."]}